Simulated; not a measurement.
{"material": "Pm-3m Ca₃PN(110) on P-4m2 HgCdTe₂(100) [zincblende (110)]", "family": "junctions of semiconductors and insulators", "design": {"substrate": "HgCdTe2", "film": "Ca3PN", "fit": 1}, "method": "One abrupt interface between two stoichiometric slabs in vacuum, at 0 K, with the film strained to the substrate. Indices are on the axes of each space group's standard setting. Each crystal was relaxed beforehand in r²SCAN+rVV10 in VASP. The learned potential PET-MAD ranked its faces and endings, and with D3 chose the arrangement, and but for magnetic metals and some other magnets set the film's thinning and inner displacements and each slab's far face, which DFT holds as they are. r²SCAN+rVV10 in our DFT code (PAW, 480 eV, dipole correction) relaxed up to 6 Å on each side of the interface, and the same atoms of each slab alone, for up to three pairs of endings. The values are those of the pair with the highest work of separation less the cost of its two cuts, which is the potential's less what the bare slabs gain in DFT. Band edges are those of the unstrained bulk crystals in HSE06, plus any spin–orbit shift from r²SCAN in VASP, lined up by the atoms' potentials in each slab's middle, and followed to the interface along any field there.", "check_against_measurements": {"summary": "The valence offsets were compared with published measurements on 103 pairs, whatever face was measured, and the conduction offsets on 40, many of them derived from measured gaps. They were 0.91 and 0.93 eV off (root mean square). Half of the valence offsets were within 0.38 eV, but 19 missed by over 1 eV, and the worst by 3.9 eV. Sorted afterwards, those with a face that is said to be made neutral by a partly filled plane, or with a warning of a field, did no better than predicting no change, and those with a gap of over 6 eV were about 1.2 eV off. The work and the dipole are unchecked. About a fifth of the library was added after this comparison: most of its magnets, ordered alloys and semimetals, every crystal of over 24 atoms, and those with Pr, Nd or a noble gas.", "properties": {"valence offset": {"bar": "missed, with a mean error in a change of 0.92 eV, against a bar of 0.35 and 1.76 for predicting no change", "least_change_taken_as_resolved": "0.95 eV"}, "conduction offset": {"bar": "missed, with a mean error in a change of 0.70 eV, against a bar of 0.35 and 1.42 for predicting no change", "least_change_taken_as_resolved": "0.95 eV"}}}, "warnings": ["Spin–orbit coupling may close or invert HgCdTe₂'s gap, which these edges don't allow for, so they may be out by a few tenths of an eV.", "Under this face, HgCdTe₂'s ordered cell has planes with unlike shares of Hg and Cd, where a random alloy's are alike. So its bare levels and the values belong to this ordering and ending, and needn't be the alloy's.", "HgCdTe₂ is a small ordered cell, which stands for a crystal whose mixed atoms are usually disordered. Its gap and band edges may differ from a random one's by a few tenths of an eV.", "Nothing tests how far the two crystals would react in time, or whether this interface could be grown. Other faces, endings or oxygen contents can give very different values."], "caution": "Some of these results are doubtful; see the notes after them.", "substrate": {"formula": "HgCdTe2", "space_group": "P-4m2", "lattice_lengths_A": [4.609, 4.609, 6.555], "face": "(100)", "cells_in_the_ending": 1, "outer_planes_before_relaxing": "CdTe, HgTe at 2.3 Å", "on_the_relaxed_bare_face": "each element's outermost atom lies at a depth of 0.0 Å for Te, 0.8 Å for Cd and 2.4 Å for Hg", "hse06_gap_eV": 0.43, "r2scan_rvv10_gap_without_spin_orbit_coupling_eV": 0.29, "spin_orbit_coupling_included": true, "bare_ionisation_energy_eV": 5.1, "bare_electron_affinity_eV": 4.67}, "film": {"formula": "Ca3PN", "space_group": "Pm-3m", "lattice_lengths_A": [4.697, 4.697, 4.697], "face": "(110)", "cells_in_the_ending": 1, "outer_planes_before_relaxing": "Ca, CaPN at 1.7 Å (the cut goes through a plane of Ca₂, and leaves it partly filled, with Ca)", "on_the_relaxed_bare_face": "each element's outermost atom lies at a depth of 0.0 Å for Ca, 1.0 Å for N and 1.3 Å for P", "note": "The lattice lengths are the unstrained crystal's, and the bare levels the strained film's.", "hse06_gap_eV": 1.62, "r2scan_rvv10_gap_without_spin_orbit_coupling_eV": 1.11, "spin_orbit_coupling_included": false, "bare_ionisation_energy_eV": 2.01, "bare_electron_affinity_eV": 0.39}, "fit": "1 cell of Ca₃PN(110) on 1 of HgCdTe₂(100), with [001] along [010], in 30.2 Å² and 55 atoms; the film is strained by −1.3% and −1.9% in the plane and +0.9% along its normal", "values": {"valence_offset_eV": 0.86, "conduction_offset_eV": 2.05, "work_of_separation_J_per_m2": 1.12, "shortest_distance_across_A": 2.23, "interface_dipole_eV": -2.23, "alignment": "a broken gap (type III), with the lower conduction edge in HgCdTe₂ and the higher valence edge in Ca₃PN"}, "standard_errors": {"work_of_separation_J_per_m2": 0.02, "valence_offset_eV": 0.2, "conduction_offset_eV": 0.2, "interface_dipole_eV": 0.21, "shortest_distance_across_A": 0.01}, "definitions": {"valence_offset_eV": "The film's valence edge less the substrate's.", "conduction_offset_eV": "The film's conduction edge less the substrate's.", "work_of_separation_J_per_m2": "The energy to part the interface into two relaxed slabs, with the film still strained.", "shortest_distance_across_A": "The shortest distance between an atom of the substrate and one of the film.", "interface_dipole_eV": "How far joining raises the film's levels against the substrate's, from where a common vacuum level puts them.", "standard_errors": "Rough allowances for tied endings, a field in a slab, charge in r²SCAN's bands or a semimetal's gap on the k-mesh. They aren't statistical, and leave out the method's own error."}, "search": ["the learned potential PET-MAD, with D3's dispersion, relaxed 32 placings of 2 pairs of endings, and has a work of separation of 1.23 J/m² for this one", "HgCdTe₂ ends, before relaxing and in one cell of its face, in CdTe, HgTe at 2.3 Å", "Ca₃PN ends, before relaxing and in one cell of its face, in Ca, CaPN at 1.7 Å (the cut goes through a plane of Ca₂, and leaves it partly filled, with Ca)", "HgCdTe₂'s indices are on its ordered cell's axes, and its (100) is the (110) face of its parent zincblende"], "other_endings": ["in the same DFT with HgCdTe₂ ending in HgTe, CdTe at 2.3 Å, which ranks 0.04 J/m² behind: valence offset +0.87 eV, conduction offset +2.06 eV, dipole −2.32 eV and work of separation 1.08 J/m², with a bare ionisation energy of 5.21 eV for HgCdTe₂ and N–Hg nearest across (its joined cell's furthest atom, of Ca, moved 0.77 Å; less sure, for charge in r²SCAN's own bands and states deep in a bare slab's gap)", "another pair of endings ties with the first, in this ranking or in the potential's alone, so its values could have come first"], "bonding": "shortest distance across 2.23 Å (N–Cd, the film's atom first); contacts within 1.17 times their covalent radii and 0.7 Å of both atoms' shortest: N–Cd 3.3 per nm² at 2.23 Å, Ca–Te 9.9 per nm² at 3.16–3.29 Å", "structure": {"cell_A": [[4.609, 0.0, 0.0], [0.0, 6.555, 0.0], [0.0, 0.0, 60.48]], "symbols": "Hg Te Cd Te Hg Te Cd Te Hg Te Cd Te Hg Te Cd Te Hg Te Cd Te Ca Ca P N Ca Ca Ca P N Ca Ca Ca P N Ca Ca Ca P N Ca Ca Ca P N Ca Ca Ca P N Ca Ca Ca P N Ca", "substrate_atoms": 20, "positions_from_the_learned_potential_A": [[4.61, 6.11, 8.73], [2.3, 4.78, 7.94], [2.31, 3.36, 10.38], [0.0, 1.7, 10.48], [0.0, 0.0, 12.76], [2.3, 4.91, 12.76], [2.3, 3.28, 15.06], [0.0, 1.65, 15.06], [0.0, 0.0, 17.37], [2.3, 4.91, 17.37], [2.3, 3.28, 19.67], [0.0, 1.65, 19.67], [0.0, 0.0, 21.98], [2.3, 4.91, 21.98], [2.3, 3.28, 24.28], [0.0, 1.65, 24.28], [0.01, 6.3, 26.29], [2.31, 4.81, 26.84], [2.32, 3.32, 29.34], [0.01, 1.83, 28.34], [2.31, 0.2, 52.54], [0.01, 2.66, 51.67], [0.01, 5.7, 51.17], [2.32, 2.19, 51.52], [2.32, 4.16, 49.93], [2.32, 0.97, 49.53], [0.01, 5.57, 48.08], [0.01, 2.4, 47.98], [2.32, 5.64, 48.09], [2.32, 0.71, 46.41], [2.32, 3.99, 46.41], [0.01, 2.35, 44.74], [0.01, 5.63, 44.74], [2.32, 2.35, 44.74], [2.32, 3.99, 43.06], [2.32, 0.71, 43.06], [0.01, 5.63, 41.39], [0.01, 2.35, 41.39], [2.32, 5.63, 41.39], [2.32, 0.71, 39.71], [2.32, 3.99, 39.71], [0.01, 2.35, 38.04], [0.01, 5.63, 38.04], [2.32, 2.35, 38.04], [2.32, 3.99, 36.36], [2.32, 0.71, 36.36], [0.01, 5.57, 34.7], [0.01, 2.37, 34.79], [2.32, 5.66, 34.71], [2.32, 0.91, 33.22], [2.32, 4.23, 32.82], [0.01, 2.42, 31.39], [0.01, 5.73, 31.69], [2.32, 2.3, 31.32], [2.32, 0.2, 29.98]], "relaxed_positions_A": [[4.61, 6.11, 8.73], [2.3, 4.78, 7.94], [2.31, 3.36, 10.38], [0.0, 1.7, 10.48], [0.0, 0.0, 12.76], [2.3, 4.91, 12.76], [2.3, 3.28, 15.06], [0.0, 1.65, 15.06], [0.0, 0.0, 17.37], [2.3, 4.91, 17.37], [2.3, 3.28, 19.67], [0.0, 1.65, 19.67], [0.0, 0.0, 21.98], [2.3, 4.91, 21.98], [2.3, 3.28, 24.28], [0.0, 1.65, 24.28], [0.01, 6.33, 26.38], [2.31, 4.82, 26.79], [2.31, 3.37, 29.37], [0.01, 1.9, 28.3], [2.31, 0.19, 52.55], [0.01, 2.64, 51.67], [0.01, 5.68, 51.17], [2.31, 2.17, 51.52], [2.31, 4.14, 49.94], [2.31, 0.96, 49.53], [0.01, 5.56, 48.09], [0.01, 2.38, 47.98], [2.31, 5.63, 48.09], [2.31, 0.7, 46.41], [2.31, 3.97, 46.41], [0.01, 2.33, 44.74], [0.01, 5.61, 44.74], [2.31, 2.33, 44.74], [2.31, 3.97, 43.06], [2.31, 0.7, 43.06], [0.01, 5.61, 41.39], [0.01, 2.33, 41.39], [2.31, 5.61, 41.39], [2.31, 0.7, 39.71], [2.31, 3.97, 39.71], [0.01, 2.33, 38.04], [0.01, 5.61, 38.04], [2.31, 2.33, 38.04], [2.31, 3.97, 36.36], [2.31, 0.7, 36.36], [0.01, 5.56, 34.69], [0.01, 2.36, 34.72], [2.31, 5.64, 34.68], [2.31, 0.89, 33.21], [2.31, 4.21, 32.83], [0.01, 2.45, 31.41], [0.01, 5.66, 31.6], [2.31, 2.26, 31.31], [2.31, 0.24, 29.97]], "largest_force_eV_per_A": 0.018}, "notes_on_the_results": {"warnings": ["Alone, the slab of Ca₃PN has states deep in its gap, as a face that isn't fully reconstructed does. Its bare levels, the dipole and the work may therefore be far from a real surface's, and so may the line-up where the crystals hardly bond.", "In r²SCAN's narrower gaps the two crystals' bands overlap, so charge that passes between them may make the offsets too small."]}, "run_times": ["structure search with the learned potential PET-MAD and D3 (55 atoms): 120 s on 16 vCPUs (AMD EPYC).", "r²SCAN+rVV10 potentials and edges of a bulk crystal in our DFT code, 2 runs (4 to 5 atoms): 4 s each on 16 vCPUs (AMD EPYC).", "HSE06 band edges of a bulk crystal in our DFT code, 2 runs (4 to 5 atoms): 7 to 8 s each on 16 vCPUs (AMD EPYC).", "r²SCAN+rVV10 relaxation of a slab in our DFT code, 4 runs (20 to 55 atoms): 48 to 346 s each on 16 vCPUs (AMD EPYC).", "r²SCAN+rVV10 single point of a slab in our DFT code, 4 runs (20 to 55 atoms): 24 to 223 s each on 16 vCPUs (AMD EPYC, Intel Xeon).", "r²SCAN+rVV10 relaxation of a slab in our DFT code (35 atoms): 60 s on 16 vCPUs (AMD EPYC).", "r²SCAN+rVV10 single point of a slab in our DFT code (35 atoms): 97 s on 16 vCPUs (AMD EPYC)."]}